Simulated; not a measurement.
{"formula": "CaPd4Si12", "space_group": "Im-3", "property": "orbital make-up of the electronic states", "method": {"name": "r²SCAN, with Löwdin's projections of the states", "program": "our DFT code", "known_error": "In our tests on 61 crystals, our DFT code and VASP agreed within 0.05 eV on a centre and 1 point on a share nine times in ten, but another choice of orbitals often changes a share by 10 to 60% of itself, and typically moves a centre by 0.1 eV, or by 0.3 for an early metal's d and 0.7 for a metal's p."}, "notes": ["Our DFT code projects the states on free atoms' orbitals, made orthogonal by Löwdin's method, and our own script averages over energy, so counts and shares are approximate.", "A shell's centre is the mean energy of the middle 80% of its filled states, over all its element's atoms, and its marks are the means around their 10% and 90% points. Its count includes its share of the bonds, so a formally empty shell has one too.", "Energies are from the Fermi level, and states are counted down to −12 eV, or −17 for Si 3p. A shell may have gaps between its marks, so its centre is a mean and needn't be a level. Weight in a distant band can pull a mark far out, and the centre too.", "Densities of states are of both spins, and are converged to about 5%, except beside narrow peaks and in dips. Those at the Fermi level are averaged over about 0.1 eV, so beside a steep edge they take in its tail.", "The rest of the states lies in shells that aren't named, such as most elements' outer s, or in no orbital, as between the atoms. Most metals' empty p shells aren't projected on, so their neighbours' counts and shares take in part of that weight.", "The empty d shell of Ca is projected on for the shares, and not for the counts.", "The d shell of Ca is wide enough to take in part of the neighbours' states, so its weight at the Fermi level can be too high."], "structure": {"cell": {"a": 8.361}, "sites": [["Ca", "2a", 0, 0, 0], ["Pd", "8c", 0.25, 0.25, 0.25], ["Si", "24g", 0, 0.1481, 0.3581]], "relaxed_in": "r²SCAN", "starting_structure": "a guess, made by putting other elements into a known structure and scaling its cell"}, "values": {"filled_shells": {"Pd 4d": {"electrons_per_atom": 9.2, "centre_eV": -4.26, "lower_mark_eV": -6.2, "upper_mark_eV": -2.6}, "Si 3p": {"electrons_per_atom": 2.7, "centre_eV": -3.33, "lower_mark_eV": -8.1, "upper_mark_eV": -0.5}}, "states_at_the_fermi_level_per_eV_per_atom": 0.46, "mean_states_per_eV_per_atom_in_ranges_from_the_fermi_level": {"−1.5 to 0 eV": 0.49, "−0.3 to 0 eV": 0.46, "0 to 0.3 eV": 0.47, "0 to 1.5 eV": 0.24}, "shares_at_the_fermi_level_percent": {"Si 3p": 80, "Pd 4d": 5, "Ca 3d": 3, "the rest": 13}, "states_at_the_fermi_level_per_eV_per_atom_of_its_element": {"Ca 3d": 0.22, "Pd 4d": 0.092, "Si 3p": 0.52}}, "ground_state": {"method": "r²SCAN", "program": "our DFT code", "energy_above_hull_meV_per_atom": 220, "magnetic_order": "none"}, "notes_on_the_results": {"notes": ["Within 1.5 eV of the Fermi level the density of states, per eV and atom and averaged over about 0.1 eV, is highest (0.58) at −1.25 eV. Within 1.5 eV of the Fermi level it is lowest (0.081) at +1.30 eV."]}, "run_times": {"this_property": ["Our DFT code, r²SCAN single point with density of states, 2 runs (17 atoms, 6×6×6 k-mesh, 11×11×11 k-mesh for the density of states): 14 s each on 16 vCPUs (AMD EPYC).", "Of these, the runs added for the analysis of the shells (methods run: r²SCAN) used 3.7 vCPU-minutes.", "Of these, the runs added for the analysis of the Fermi level (methods run: r²SCAN) used 3.7 vCPU-minutes.", "A calculation may also rest on runs that weren't added for it."]}}